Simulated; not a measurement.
{"formula": "CaIrPN", "space_group": "P4/nmm", "property": "orbital make-up of the electronic states", "method": {"name": "r²SCAN, with Löwdin's projections of the states", "program": "our DFT code", "known_error": "In our tests on 61 crystals, our DFT code and VASP agreed within 0.05 eV on a centre and 1 point on a share nine times in ten, but another choice of orbitals often changes a share by 10 to 60% of itself, and typically moves a centre by 0.1 eV, or by 0.3 for an early metal's d and 0.7 for a metal's p."}, "notes": ["Our DFT code projects the states on free atoms' orbitals, made orthogonal by Löwdin's method, and our own script averages over energy, so counts and shares are approximate.", "A shell's centre is the mean energy of the middle 80% of its filled states, over all its element's atoms, and its marks are the means around their 10% and 90% points. Its count includes its share of the bonds, so a formally empty shell has one too.", "What a shell has below the lowest energy that is counted, as in the 2s bands of N, O and F, is left out, so its count can be short.", "Energies are from the Fermi level, and states are counted down to −12 eV. A shell may have gaps between its marks, so its centre is a mean and needn't be a level. Weight in a distant band can pull a mark far out, and the centre too.", "Densities of states are of both spins, and are converged to about 5%, except beside narrow peaks and in dips. Those at the Fermi level are averaged over about 0.1 eV, so beside a steep edge they take in its tail.", "The rest of the states lies in shells that aren't named, such as most elements' outer s, or in no orbital, as between the atoms. Most metals' empty p shells aren't projected on, so their neighbours' counts and shares take in part of that weight.", "The empty d shell of Ca is projected on for the shares, and not for the counts.", "The d shell of Ca is wide enough to take in part of the neighbours' states, so its weight at the Fermi level can be too high.", "These states are calculated without spin–orbit coupling, which would split Ir 5d."], "structure": {"origin_choice": 2, "cell": {"a": 3.878, "c": 8.049}, "sites": [["Ca", "2c", 0.25, 0.25, 0.3486], ["Ir", "2a", 0.75, 0.25, 0], ["P", "2c", 0.25, 0.25, 0.8375], ["N", "2c", 0.25, 0.25, 0.6374]], "relaxed_in": "r²SCAN", "starting_structure": "a guess, made by putting other elements into another crystal's structure, and relaxing or resizing it with learned potentials"}, "values": {"filled_shells": {"Ir 5d": {"electrons_per_atom": 8.1, "centre_eV": -4.23, "lower_mark_eV": -7.6, "upper_mark_eV": -1.8}, "P 3p": {"electrons_per_atom": 2.9, "centre_eV": -6.54, "lower_mark_eV": -9.6, "upper_mark_eV": -3.0}, "N 2p": {"electrons_per_atom": 4.5, "centre_eV": -4.05, "lower_mark_eV": -6.6, "upper_mark_eV": -2.2}}, "states_at_the_fermi_level_per_eV_per_atom": 0.15, "mean_states_per_eV_per_atom_in_ranges_from_the_fermi_level": {"−1.5 to 0 eV": 0.2, "−0.3 to 0 eV": 0.18, "0 to 0.3 eV": 0.15, "0 to 1.5 eV": 0.18}, "shares_at_the_fermi_level_percent": {"Ir 5d": 30, "P 3p": 20, "N 2p": 19, "Ca 3d": 16, "the rest": 15}, "states_at_the_fermi_level_per_eV_per_atom_of_its_element": {"Ca 3d": 0.098, "Ir 5d": 0.19, "P 3p": 0.12, "N 2p": 0.12}}, "ground_state": {"method": "r²SCAN", "program": "our DFT code", "energy_above_hull_meV_per_atom": 0, "magnetic_order": "none"}, "notes_on_the_results": {"notes": ["Within 1.5 eV of the Fermi level the density of states, per eV and atom and averaged over about 0.1 eV, is highest (0.51) at the upper end of that range. Within 1.5 eV of the Fermi level it is lowest (0.071) at −1.10 eV."]}, "run_times": {"this_property": ["Our DFT code, r²SCAN single point with density of states, 2 runs (8 atoms, 405 k-points, 2,312-point k-mesh for the density of states): 26 to 27 s each on 4 vCPUs (AMD EPYC).", "Of these, the runs added for the analysis of the shells (methods run: r²SCAN) used 1.7 vCPU-minutes.", "Of these, the runs added for the analysis of the Fermi level (methods run: r²SCAN) used 1.8 vCPU-minutes.", "A calculation may also rest on runs that weren't added for it."]}}